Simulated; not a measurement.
{"series": "Ordered monolayers: R–PO(OH)₂ → RPO₃* + H₂; bare Co(0001); 4.76 molecules per nm²", "what_changes": "the tail", "about": "These values are gathered from the members' own records, and the series may have further members that aren't given here. A pair of members is compared in the methods that have both. The methods disagree on it if two put it in opposite orders, each by more than any stated margin, and it's otherwise too close to tell if one is within that margin. Signs are counted likewise. A percentage is null where the mean size is within the margin. Agreement between methods doesn't show that they're right.", "quantities": [{"quantity": "the energy of the equation, per molecule, in eV", "methods_and_checks": ["Plane-wave PAW DFT in VASP 6.6.1, at 0 K with no vibrations. rev-vdW-DF2 relaxed the structures, and r²SCAN+rVV10, optB88-vdW and BEEF-vdW are single points on those. These calculations missed our marks against measured monolayers, as their changes of work function are off by 69 to 87%, mostly too negative, and their energies are unchecked. A second, harder search of 55 random layers found a packing over 0.1 eV lower for 3 of them, by up to 0.3 eV (16%). It moved their changes of work function, which depend strongly on the packing, by about 0.14 eV (12%) on average, and by up to 1.6 eV."], "members": [{"member": "R = butyl", "rev-vdW-DF2": -1.69, "r²SCAN+rVV10": -2.19, "optB88-vdW": -1.99, "BEEF-vdW": -1.14}, {"member": "R = phenyl", "rev-vdW-DF2": -1.85, "r²SCAN+rVV10": -2.38, "optB88-vdW": -2.15, "BEEF-vdW": -1.26}, {"member": "R = octyl", "rev-vdW-DF2": -2.01, "r²SCAN+rVV10": -2.54, "optB88-vdW": -2.45, "BEEF-vdW": -1.34}, {"member": "R = dodecyl", "rev-vdW-DF2": -2.34, "r²SCAN+rVV10": -2.88, "optB88-vdW": -2.92, "BEEF-vdW": -1.62}, {"member": "R = octadecyl", "rev-vdW-DF2": -2.85, "r²SCAN+rVV10": -3.4, "optB88-vdW": -3.65, "BEEF-vdW": -1.97}], "agreement": {"margin": 0.1, "all methods": {"on_each_member's_sign": {"agree": 5, "disagree": 0}, "on_each_pair's_order": {"agree": 9, "disagree": 0, "too_close_to_tell": 1}}, "r²SCAN+rVV10 against rev-vdW-DF2": {"on_each_member's_sign": {"agree": 5, "disagree": 0}, "on_each_pair's_order": {"agree": 10, "disagree": 0}, "mean_difference": -0.53, "mean_absolute_difference_as_percent_of_the_mean_size": 24.7, "mean_absolute_difference_in_changes_between_members_as_percent_of_their_mean_size": 3.9}, "optB88-vdW against rev-vdW-DF2": {"on_each_member's_sign": {"agree": 5, "disagree": 0}, "on_each_pair's_order": {"agree": 10, "disagree": 0}, "mean_difference": -0.484, "mean_absolute_difference_as_percent_of_the_mean_size": 22.5, "mean_absolute_difference_in_changes_between_members_as_percent_of_their_mean_size": 45.6}, "BEEF-vdW against rev-vdW-DF2": {"on_each_member's_sign": {"agree": 5, "disagree": 0}, "on_each_pair's_order": {"agree": 9, "disagree": 0, "too_close_to_tell": 1}, "mean_difference": 0.682, "mean_absolute_difference_as_percent_of_the_mean_size": 31.8, "mean_absolute_difference_in_changes_between_members_as_percent_of_their_mean_size": 28.1}}}, {"quantity": "the change of work function, in eV", "methods_and_checks": ["Plane-wave PAW DFT in VASP 6.6.1, at 0 K with no vibrations. rev-vdW-DF2 relaxed the structures, and r²SCAN+rVV10, optB88-vdW and BEEF-vdW are single points on those. These calculations missed our marks against measured monolayers, as their changes of work function are off by 69 to 87%, mostly too negative, and their energies are unchecked. A second, harder search of 55 random layers found a packing over 0.1 eV lower for 3 of them, by up to 0.3 eV (16%). It moved their changes of work function, which depend strongly on the packing, by about 0.14 eV (12%) on average, and by up to 1.6 eV."], "members": [{"member": "R = butyl", "rev-vdW-DF2": -1.85, "r²SCAN+rVV10": -1.89, "optB88-vdW": -1.77, "BEEF-vdW": -1.59}, {"member": "R = phenyl", "rev-vdW-DF2": -1.94, "r²SCAN+rVV10": -1.99, "optB88-vdW": -1.83, "BEEF-vdW": -1.7}, {"member": "R = octyl", "rev-vdW-DF2": -1.85, "r²SCAN+rVV10": -1.89, "optB88-vdW": -1.77, "BEEF-vdW": -1.59}, {"member": "R = dodecyl", "rev-vdW-DF2": -1.86, "r²SCAN+rVV10": -1.87, "optB88-vdW": -1.78, "BEEF-vdW": -1.59}, {"member": "R = octadecyl", "rev-vdW-DF2": -1.86, "r²SCAN+rVV10": -1.88, "optB88-vdW": -1.76, "BEEF-vdW": -1.59}], "agreement": {"margin": 0.3, "all methods": {"on_each_member's_sign": {"agree": 5, "disagree": 0}, "on_each_pair's_order": {"agree": 0, "disagree": 0, "too_close_to_tell": 10}}, "r²SCAN+rVV10 against rev-vdW-DF2": {"on_each_member's_sign": {"agree": 5, "disagree": 0}, "on_each_pair's_order": {"agree": 0, "disagree": 0, "too_close_to_tell": 10}, "mean_difference": -0.032, "mean_absolute_difference_as_percent_of_the_mean_size": 1.7, "mean_absolute_difference_in_changes_between_members_as_percent_of_their_mean_size": null}, "optB88-vdW against rev-vdW-DF2": {"on_each_member's_sign": {"agree": 5, "disagree": 0}, "on_each_pair's_order": {"agree": 0, "disagree": 0, "too_close_to_tell": 10}, "mean_difference": 0.09, "mean_absolute_difference_as_percent_of_the_mean_size": 4.8, "mean_absolute_difference_in_changes_between_members_as_percent_of_their_mean_size": null}, "BEEF-vdW against rev-vdW-DF2": {"on_each_member's_sign": {"agree": 5, "disagree": 0}, "on_each_pair's_order": {"agree": 0, "disagree": 0, "too_close_to_tell": 10}, "mean_difference": 0.26, "mean_absolute_difference_as_percent_of_the_mean_size": 13.9, "mean_absolute_difference_in_changes_between_members_as_percent_of_their_mean_size": null}}}]}